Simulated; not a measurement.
{"reaction": "Rh(CH2CHCH2)(CO)2 + H2 → RhH2(CH2CHCH2)(CO)2", "what": "Oxidative addition in the gas: the metal inserts into the H–H bond of H2.", "abbreviations": {"CH2CHCH2": "allyl"}, "about": "One reaction of two uncharged molecules in the gas. The first is a precursor for atomic layer or chemical vapour deposition, a fragment of one or the product of its earlier exchanges, and the other a co-reactant, etchant, by-product or radical that it may meet. Such reactions run where doses overlap, and are only analogues of those on a surface. The reaction was listed by rule, so the same pair may react faster in another way, and its molecules may never have been made. Each is taken as a monomer, though some, such as BH3 and many of Al's, dimerise. Formulas show which atoms are joined, and no multiple bonds.", "method": {"program": "PySCF 2.15.1, in Gaussian basis sets with density fitting. Elements beyond Kr have scalar-relativistic core potentials, and lighter ones no relativity.", "search": "The learned potential OrbMol-v2 searched each molecule's shapes, conformers and spins. It sought the path from random guesses with the bonds half made, and by drawing the free molecules together, and followed each saddle down on both sides. Isomers of one complex are taken to interconvert freely.", "structures": "The lowest few forms of each molecule and the lowest path's saddles were relaxed in ωB97X-D3(BJ), in def2-TZVP with def2-SVP on C and H. So were that path's intermediates, and the reactants' complex and the deepest one where the potential binds them by over 34 kJ/mol, in one whole spin. That functional also gave the harmonic vibrations (by finite differences), the dipoles, the Mayer bond orders and the Hirshfeld charges, whose free atoms are spherical, spin-restricted Hartree–Fock ones.", "energies": "Single points on those structures in def2-TZVPD, with no counterpoise correction. ωB97M-V is the main method, and each molecule has the spin that is lowest in it. Open shells are unrestricted, and so is a singlet saddle, pair's complex or molecule with a partly filled d shell, where ωB97X-D3(BJ) finds that lower. Those states were tested for stability only in that functional, from which the others start. The d⁰ molecules of Cr, Ru and Os were tested too, unless a doubt says otherwise, but are taken as open shells only where all four functionals prefer that by 8 kJ/mol or more, since exact exchange favours it. Other singlet molecules are restricted and untested. r²SCAN has no exact exchange, and usually puts barriers too low. Spin–orbit coupling is left out, but for the levels of free O, OH and halogen atoms, which are from separate first-order PBE0 runs in our DFT code.", "CCSD(T)": "On restricted Hartree–Fock orbitals with a frozen core, in def2-TZVPP, plus MP2's change on going to def2-QZVPP. It isn't extrapolated to a complete basis. Transition metals' outer s and p shells, and the d shells of Ga to Br and In to I, are correlated in these valence bases with no counterpoise correction, which overbinds their saddles and complexes (by up to 26 kJ/mol, or 39%, in a few tests in MP2).", "thermal_terms": "Ideal gases at 1 bar, of rigid rotors with unscaled harmonic vibrations, each in one conformer. The entropy of modes under about 100 cm⁻¹ is damped by Grimme's formula. All the methods share these terms.", "rates": "Transition-state theory from the free reactants over each saddle, with Eckart's tunnelling. That is in series with their meeting, as hard spheres 5 Å across, and with the products' parting, by detailed balance with such a meeting (or for a single product, with its falling apart at kT/h). They're forward rates, in the limit of high pressure, with any complex in a steady state. An error of 10 kJ/mol changes one eightfold at 300 °C. The shared entropies' error can be tenfold too, and isn't in the spread."}, "known_errors": ["Against measurements on small molecules, ωB97M-V missed three of our five marks. Its reaction enthalpies are off by 7 kJ/mol on average (8%) in 27 cases with no transition metal, which passed, and by 20 (24%) in 14 with one, which missed. Its 16 rates of abstraction are off threefold on average, which passed. Its 12 other rates are off twentyfold, and their changes between like cases by 106%, which missed. The worst are its only two of transition metals: Ti(NMe2)4 with NH3 is ten million times too slow, for no known reason, and Fe(CO)4 with H2, which changes spin, 20,000 times too fast. Its 20 activation energies are off by 7 kJ/mol (42%), which missed. In that order CCSD(T), which lacks that Ti case, is off by 6%, 16%, elevenfold, eightfold and 21%. Four more cases have no calculated rate. Nearly all the rates are of silanes and germanes, and none is of Mo, W, Ru, Rh or Ir, nor of an exchange between centres, a silylation, an addition to an oxo or a transfer of O.", "In 47 random cases with a rate, most of them small, a separate search from other random starts gave one over ten times higher in 1 (2%), by 300,000 times, and over ten times lower in 2.", "DFT refines only the potential's lowest saddle for a stage, unless that fails. "], "molecules": {"Rh(CH2CHCH2)(CO)2": {"spin": "singlet", "charges_e": ["Rh +0.16"], "dipole_D": 2.03, "symmetry_number": 1}, "H2": {"spin": "singlet", "reacting_bonds": ["H–H 0.76 Å, order 1.00"], "dipole_D": 0.0, "symmetry_number": 2}, "RhH2(CH2CHCH2)(CO)2": {"spin": "singlet", "reacting_bonds": ["Rh–H 1.57 Å, order 0.84", "Rh–H 1.57 Å, order 0.82"], "charges_e": ["Rh +0.24"], "dipole_D": 1.9, "symmetry_number": 1}}, "the_parted_bond_in_the_product": "H–H 1.92 Å, order 0.05", "reaction_enthalpy_at_298_K_kJ_mol": {"ωB97M-V": 27.3, "PW6B95-D3(BJ)": 45.1, "PBE0-D3(BJ)": 31.4, "r²SCAN-D4": 24.0, "CCSD(T)": 30.4, "range": "21.1 kJ/mol, 67% of their mean size", "signs": "agree"}, "of_which_zero_point_kJ_mol": 17.7, "reaction_entropy_at_298_K_J_mol_K": -117.5, "ωB97M-V_reaction_free_energy_at_1_bar_kJ_mol": {"100 °C": 71.2, "200 °C": 83.2, "300 °C": 95.3, "400 °C": 107.5}, "paths": [{"whole_spin": "singlet", "tries": 240, "path": "The lowest found. A lower one may exist.", "stages": [{"saddle_between": "the reactants' complex and an intermediate with both the old and the new bonds, by descents on the potential, whose saddle is like this one", "imaginary_mode_cm-1": "94i", "enthalpy_over_the_free_reactants_at_298_K_kJ_mol": {"ωB97M-V": 35.0, "PW6B95-D3(BJ)": 43.9, "PBE0-D3(BJ)": 34.9, "r²SCAN-D4": 33.8, "CCSD(T)": 36.3, "range": "10.1 kJ/mol, 27% of their mean size", "signs": "agree"}, "of_which_zero_point_kJ_mol": 10.1, "entropy_at_298_K_J_mol_K": -116.7, "parting": ["H–H 0.80 Å, order 0.80"], "forming": ["Rh–H 1.95 Å, order 0.20", "Rh–H 1.99 Å, order 0.19"], "charge_on_the_first_reactants_atoms_e": 0.0, "structure_Å": "Rh 0.00 0.00 0.00; C 1.62 -0.26 1.53; H 1.89 0.78 1.71; H 1.45 -0.87 2.42; C 1.96 -0.88 0.32; H 1.96 -1.98 0.26; C 1.98 -0.12 -0.88; H 2.12 -0.64 -1.83; H 2.39 0.90 -0.85; C -0.43 1.54 -1.05; O -0.62 2.48 -1.66; C -1.38 0.20 1.29; O -2.18 0.36 2.09; H -0.70 -1.45 -1.10; H -0.50 -1.88 -0.45"}, {"saddle_between": "an intermediate with both the old and the new bonds and the product, by descents on the potential, whose saddle is like this one", "imaginary_mode_cm-1": "769i", "enthalpy_over_the_free_reactants_at_298_K_kJ_mol": {"ωB97M-V": 42.2, "PW6B95-D3(BJ)": 59.5, "PBE0-D3(BJ)": 43.9, "r²SCAN-D4": 38.6, "CCSD(T)": 42.3, "range": "20.9 kJ/mol, 46% of their mean size", "signs": "agree"}, "of_which_zero_point_kJ_mol": 10.7, "entropy_at_298_K_J_mol_K": -115.9, "parting": ["H–H 1.18 Å, order 0.32"], "forming": ["Rh–H 1.61 Å, order 0.65", "Rh–H 1.61 Å, order 0.61"], "charge_on_the_first_reactants_atoms_e": 0.08, "structure_Å": "Rh 0.00 0.00 0.00; C 1.54 0.10 1.68; H 1.83 1.15 1.69; H 1.30 -0.33 2.66; C 1.93 -0.74 0.63; H 1.94 -1.82 0.77; C 2.03 -0.19 -0.69; H 2.23 -0.87 -1.52; H 2.47 0.81 -0.80; C -0.05 1.94 -0.43; O -0.13 3.02 -0.78; C -1.59 -0.16 1.06; O -2.53 -0.27 1.70; H -0.33 -1.44 -0.63; H -0.66 -0.57 -1.36"}], "lowest_complexes_found": [{"what": "an intermediate with both the old and the new bonds", "enthalpy_over_the_free_reactants_at_298_K_kJ_mol": {"ωB97M-V": 39.8, "PW6B95-D3(BJ)": 53.8, "PBE0-D3(BJ)": 41.3, "r²SCAN-D4": 39.2, "range": "14.6 kJ/mol, 34% of their mean size", "signs": "agree"}, "entropy_at_298_K_J_mol_K": -109.3, "parting": ["H–H 0.87 Å, order 0.64"], "forming": ["Rh–H 1.76 Å, order 0.35", "Rh–H 1.77 Å, order 0.33"], "charge_on_the_first_reactants_atoms_e": 0.01}]}], "rates": {"°C": [100, 200, 300, 400], "log10_rate_constant_cm3_per_molecule_and_s": {"ωB97M-V": [-18.3, -16.9, -16.1, -15.4], "PW6B95-D3(BJ)": [-20.6, -18.8, -17.6, -16.7], "PBE0-D3(BJ)": [-18.5, -17.1, -16.2, -15.6], "r²SCAN-D4": [-17.8, -16.6, -15.8, -15.2], "CCSD(T)": [-18.3, -17.0, -16.1, -15.5], "range": [2.8, 2.2, 1.8, 1.5]}, "ωB97M-V_log10_chance_per_collision": [-9.5, -8.2, -7.3, -6.8], "ωB97M-V_limited_at_300_°C_by": "a saddle", "ωB97M-V_tunnelling_factor_at_the_highest_saddle": [1.5, 1.3, 1.2, 1.1]}, "doubts": ["A single product has to lose its energy in collisions, so at a reactor's low pressure the rate can be far lower, or the product may fall apart in another way.", "Some of these results are doubtful; see the notes after them."], "notes_on_the_results": {"doubts": ["In ωB97X-D3(BJ) RhH2(CH2CHCH2)(CO)2 has a singlet form at least 47 kJ/mol lower, in which a new C–H bond has formed and a ligand has left the Rh, so it may not last."]}, "run_times": ["search over shapes, conformers and spins, with the learned potential OrbMol-v2, 3 runs (2 to 15 atoms): 12 to 73 s each on 4 vCPUs (AMD EPYC, Intel Xeon).", "ωB97X-D3(BJ) relaxations and vibrations, and single points in four functionals, in PySCF, 2 runs (13 to 15 atoms): 844 to 892 s each on 8 vCPUs (AMD EPYC, Intel Xeon).", "ωB97X-D3(BJ) relaxations and vibrations, and single points in four functionals, in PySCF (2 atoms): 8 s on 4 vCPUs (AMD EPYC).", "search for a reaction's path, with the learned potential OrbMol-v2, 2 runs (15 atoms): 555 to 1,037 s each on 16 vCPUs (AMD EPYC).", "ωB97X-D3(BJ) saddle search and vibrations, and single points in four functionals, in PySCF, 2 runs (15 atoms): 545 to 689 s each on 8 vCPUs (AMD EPYC).", "ωB97X-D3(BJ) relaxation of a complex, its vibrations, and single points in four functionals, in PySCF (15 atoms): 1,264 s on 8 vCPUs (Intel Xeon).", "CCSD(T) in a triple-zeta basis, and MP2 in that and a quadruple-zeta one, in PySCF, 3 runs (15 atoms): 2,283 to 2,876 s each on 32 vCPUs (AMD EPYC).", "CCSD(T) in a triple-zeta basis, and MP2 in that and a quadruple-zeta one, in PySCF (13 atoms): 2,794 s on 16 vCPUs (AMD EPYC).", "CCSD(T) in a triple-zeta basis, and MP2 in that and a quadruple-zeta one, in PySCF (2 atoms): 4 s on 4 vCPUs (AMD EPYC)."]}